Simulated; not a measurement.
{"formula": "Sc6BTe5", "space_group": "C2/m", "property": "Bader charges", "method": {"name": "r²SCAN, with Bader's analysis of the density", "program": "our DFT code", "known_error": "In our tests on over 100 crystals, our DFT code's and VASP's mean charges of an element differed by 0.01 e in the median, and by about 0.3 e at most, in perchlorates, where our DFT code's match a calculation with all the electrons."}, "notes": ["Sites are numbered by element in the order of the structure's list, and are given only where an element's atoms differ by 0.05 e or more.", "A Bader charge is not an oxidation state: in a salt it's usually smaller, and in an alloy it also counts how the atoms share the space.", "Our own script averages the atoms' charges, and gives any maximum of the density on a bond between two like atoms of a non-metal or metalloid to those atoms.", "Electrons between the atoms, as in an electride, count as an atom's unless the density has a maximum there.", "The values leave out spin–orbit coupling."], "caution": "The crystal's structure or ground state is in some doubt; see the notes after the results.", "values": {"mean_charges_e": {"Sc": 1.55, "B": -2.57, "Te": -1.35}, "charges_of_unlike_sites_e": {"Te1": -1.32, "Te2": -1.38, "Te3": -1.33}, "mean_basin_volumes_Å3": {"Sc": 12.3, "B": 24.7, "Te": 38.2}}, "structure": {"cell": {"a": 7.108, "b": 12.303, "c": 7.024, "beta": 109.46}, "sites": [["Sc", "4i", 0.2011, 0, 0.78], ["Sc", "8j", 0.2072, 0.1375, 0.2113], ["B", "2a", 0, 0, 0], ["Te", "2d", 0, 0.5, 0.5], ["Te", "4g", 0, 0.3348, 0], ["Te", "4h", 0, 0.1766, 0.5]], "relaxed_in": "r²SCAN", "starting_structure": "a guess, made by putting other elements into another crystal's structure, and relaxing or resizing it with learned potentials"}, "ground_state": {"method": "r²SCAN", "program": "our DFT code", "energy_above_hull_meV_per_atom": 0, "magnetic_order": "antiferromagnetic"}, "notes_on_the_results": {"notes": ["The remaining notes are on the crystal's structure and ground state.", "DFT often gives a metal weak moments that the real one lacks, so this one's may not be real."]}, "run_times": {"this_property": ["Our DFT code, r²SCAN single point with Bader charges (24 atoms, 144 k-points, spin-polarised): 83 s on 16 vCPUs (AMD EPYC)."]}}